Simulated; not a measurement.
{"formula": "Sr2PtSn3", "space_group": "Fmmm", "property": "Bader charges", "method": {"name": "r²SCAN, with Bader's analysis of the density", "program": "our DFT code", "known_error": "In our tests on over 100 crystals, our DFT code's and VASP's mean charges of an element differed by 0.01 e in the median, and by about 0.3 e at most, in perchlorates, where our DFT code's match a calculation with all the electrons."}, "notes": ["A Bader charge is not an oxidation state: in a salt it's usually smaller, and in an alloy it also counts how the atoms share the space.", "Our own script averages the atoms' charges, and gives any maximum of the density on a bond between two like atoms of a non-metal or metalloid to those atoms.", "Electrons between the atoms, as in an electride, count as an atom's unless the density has a maximum there.", "The values leave out spin–orbit coupling."], "values": {"mean_charges_e": {"Sr": 1.43, "Pt": -1.38, "Sn": -0.49}, "mean_basin_volumes_Å3": {"Sr": 21.0, "Pt": 34.2, "Sn": 34.5}}, "structure": {"cell": {"a": 9.388, "b": 9.448, "c": 16.224}, "sites": [["Sr", "8f", 0.25, 0.25, 0.25], ["Sr", "8h", 0, 0.2443, 0], ["Pt", "8i", 0, 0, 0.1658], ["Sn", "8i", 0, 0, 0.3255], ["Sn", "16n", 0.241, 0, 0.087]], "relaxed_in": "r²SCAN", "starting_structure": "a guess, made by putting other elements into a known structure and scaling its cell"}, "ground_state": {"method": "r²SCAN", "program": "our DFT code", "energy_above_hull_meV_per_atom": 53, "magnetic_order": "none"}, "run_times": {"this_property": ["Our DFT code, r²SCAN single point with Bader charges (12 atoms, 243 k-points): 19 s on 16 vCPUs (Intel Xeon)."]}}